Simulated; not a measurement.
{"property": "segregation of a dopant, solute or vacancy to a planar fault", "host": "Pt", "host_structure": "fcc", "fault": "top of the slip by 1/6[1 1 -2] on (1 1 1)", "guest": "Mo on a site of Pt", "series": ["Guests on sites of Pt at the top of the slip by 1/6[1 1 -2] on (1 1 1) in fcc Pt"], "definition": "A segregation energy is that of the cell with the guest at a site, less that with it at the reference, 10.3 Å from the fault's middle. A negative one means that the fault binds the guest. The crystal has slipped by 0.88 of the vector, where its energy is highest, so a negative one lowers the barrier to slip.", "method": "r²SCAN, with plane waves and PAW, in a fixed periodic cell of 120 sites, in which the faults lie 23 Å apart and the guest 9.7 Å from its images. The learned potential PET-MAD, which knows no charge, relaxed 15 starts, with the guest or its neighbours pushed off each site. r²SCAN relaxed every atom, from each ideal site, keeping each start's symmetry, with each atomic plane's centre held sideways. The plane waves faded out smoothly about a cutoff of 570 eV, with Gaussian smearing of 0.2 eV, and energies are taken to zero width. It was relaxed on 4×4×1 k-points, and its energy is on 7×7×2. The DFT code's search for lower electronic states ran on each final structure, on the coarser mesh, and included magnetic ones. PBEsol and RPBE repeated the main sites as single points on r²SCAN's structures, at 330 and 330 eV. The structures were scaled by 0.994 for PBEsol and 1.013 for RPBE, which brings the pure host to that functional's own volume. There is no spin–orbit coupling, and no vibration or temperature. Neighbours are listed out to 3.40 Å, or to 1.22 times the nearest one's distance if that is more.", "known_errors": "These segregation energies haven't been checked against measurements. Wider or longer cells, or denser k-meshes, moved the energies of ten substitutional solutes in nonmagnetic elemental metals by 0.005 eV (5%) on average, and at most by 0.02. Larger cells weren't tried in compounds. A search with three times the starts and no symmetry changed one of 13 cases drawn at random, none of them an interstitial, by over 0.01 eV. That was Ni in TiN, by 0.06, which can leave its site in several directions. A metal's expansion is an estimate, corrected by the finer mesh's stress and a guessed stiffness, and can differ by 0.05 Å from its relaxed structure's.", "doubts": ["Some of these results are doubtful; see the notes after them."], "segregation_energy_on_the_site_nearest_the_fault's_middle_eV": {"r2SCAN": -0.032, "PBEsol": -0.039, "RPBE": -0.028}, "agreement": "The methods agree on the sign. They span 0.011, or 33% of their mean size.", "lowest_site_near_the_fault": {"height_ang": -5.74, "segregation_energy_eV": {"r2SCAN": -0.045, "PBEsol": -0.043, "RPBE": -0.042}}, "sites": [{"height_ang": -1.17, "segregation_energy_eV": {"r2SCAN": -0.032, "PBEsol": -0.039, "RPBE": -0.028}, "r2SCAN": {"without_the_guest": {"neighbours_ang": "8 Pt at 2.787, 3 Pt at 2.806, 1 Pt at 2.950", "bader_charge_e": -0.01}, "neighbours_ang": "4 Pt at 2.726, 1 Pt at 2.731, 3 Pt at 2.754, 1 Pt at 2.758, 2 Pt at 2.776, 1 Pt at 2.859", "move_off_the_site_ang": 0.04, "bader_charge_e": 1.36, "segregation_on_the_coarser_mesh_eV": -0.016}}, {"height_ang": -3.47, "segregation_energy_eV": {"r2SCAN": -0.032, "PBEsol": -0.044, "RPBE": -0.035}, "r2SCAN": {"without_the_guest": {"neighbours_ang": "3 Pt at 2.782, 6 Pt at 2.787, 3 Pt at 2.806", "bader_charge_e": 0.01}, "neighbours_ang": "3 Pt at 2.739, 3 Pt at 2.743, 5 Pt at 2.749, 1 Pt at 2.753", "move_off_the_site_ang": 0.04, "bader_charge_e": 1.37, "segregation_on_the_coarser_mesh_eV": -0.031}}, {"height_ang": -5.74, "segregation_energy_eV": {"r2SCAN": -0.045, "PBEsol": -0.043, "RPBE": -0.042}, "r2SCAN": {"without_the_guest": {"neighbours_ang": "6 Pt at 2.784, 6 Pt at 2.787", "bader_charge_e": 0.0}, "neighbours_ang": "3 Pt at 2.725, 6 Pt at 2.742, 3 Pt at 2.745", "move_off_the_site_ang": 0.01, "bader_charge_e": 1.37, "segregation_on_the_coarser_mesh_eV": -0.054}}, {"height_ang": -8.01, "segregation_energy_eV": {"r2SCAN": -0.017}, "r2SCAN": {"without_the_guest": {"neighbours_ang": "12 Pt at 2.786", "bader_charge_e": 0.0}, "neighbours_ang": "6 Pt at 2.733, 6 Pt at 2.746", "move_off_the_site_ang": 0.0, "bader_charge_e": 1.37, "segregation_on_the_coarser_mesh_eV": -0.026}}, {"height_ang": -10.29, "role": "the reference", "stands_at_eV": 0.0, "r2SCAN": {"without_the_guest": {"neighbours_ang": "12 Pt at 2.787", "bader_charge_e": 0.0}, "neighbours_ang": "5 Pt at 2.734, 1 Pt at 2.737, 4 Pt at 2.744, 2 Pt at 2.748", "move_off_the_site_ang": 0.0, "bader_charge_e": 1.37}}], "change_in_the_fault's_energy_for_each_percent_of_those_sites_mJ_per_m2": {"about": "It's an estimate for dilute guests spread at random, with no segregation. One part sums the energies on the 6 atomic planes of Pt nearest the fault, and is uncertain by about 2.4, from the reference alone. The other is from the fault's own stress, as each per cent changes the lattice by −0.007%, taken as alike along all axes.", "r2SCAN": -5.5, "its_parts": {"from_the_sites": -5.2, "from_the_lattice": -0.3}}, "relaxation_volume_at_the_reference_from_the_cell's_pressure_r2SCAN_ang3": -0.3, "clean_fault_r2SCAN": {"energy_mJ_per_m2": 338, "expansion_along_the_normal_ang": 0.09, "volume_for_each_site_ang3": 15.37}, "perfect_crystal_r2SCAN": {"space_group": "Fm-3m (225)", "unstrained_cell_to_which_the_indices_refer": {"a_ang": 3.942, "b_ang": 3.942, "c_ang": 3.942, "alpha": 90.0, "beta": 90.0, "gamma": 90.0}, "bulk_modulus_at_fixed_shape_and_sites_GPa": 271}, "structures_r2SCAN": {"about": "The atoms are those nearest the guest, in Å from it, with z along the fault's normal.", "cell_ang": [[8.361, -4.827, 0.0], [0.0, 9.655, 0.0], [-0.167, 1.513, 22.847]], "at_a_height_of_-1.17_ang": ["Mo 0.000 0.000 0.000", "Pt 1.258 -0.872 2.254", "Pt -0.124 1.524 2.255", "Pt -1.335 -2.377 -0.029", "Pt -2.726 0.030 -0.026", "Pt -1.338 -0.774 -2.251", "Pt 0.033 1.594 -2.243", "Pt 1.397 -0.770 -2.244", "Pt -1.350 2.402 -0.019", "Pt 1.407 -2.372 -0.023", "Pt 1.410 2.389 -0.002", "Pt 2.778 0.024 -0.004", "Pt -1.510 -0.875 2.264", "Pt 2.671 1.541 2.329", "Pt -2.786 1.644 -2.324", "Pt 0.031 -3.238 -2.326", "Pt 2.845 1.642 -2.315", "Pt -2.943 1.526 2.315", "Pt -0.148 -3.314 2.313", "Pt -0.133 -0.079 4.593", "Pt 1.254 3.946 2.315", "Pt 4.044 -0.889 2.315", "Pt -4.139 -2.392 -0.030", "Pt -4.135 -0.772 -2.325", "Pt -2.735 -3.197 -2.326", "Pt -1.544 3.931 2.307", "Pt 2.634 -3.305 2.305", "Pt -4.154 2.442 -0.027", "Pt 0.039 -4.821 -0.028", "Pt -1.365 0.822 -4.553"], "at_the_reference": ["Mo 0.000 0.000 0.000", "Pt -0.001 1.578 -2.230", "Pt 1.368 0.786 2.231", "Pt -1.370 0.786 2.232", "Pt 1.369 -0.795 -2.231", "Pt -1.370 -0.795 -2.231", "Pt -0.001 -1.586 2.231", "Pt 1.372 2.375 0.003", "Pt -1.373 2.374 0.003", "Pt 2.744 -0.004 0.001", "Pt -2.745 -0.004 0.002", "Pt 1.372 -2.381 0.000", "Pt -1.373 -2.381 0.000", "Pt 2.814 1.623 -2.281", "Pt -2.815 1.623 -2.281", "Pt -0.001 3.249 2.284", "Pt 2.815 -1.629 2.283", "Pt -2.817 -1.629 2.283", "Pt -0.001 -3.256 -2.281", "Pt -0.001 1.609 4.526", "Pt 1.395 -0.810 4.524", "Pt 1.396 0.803 -4.526", "Pt -1.397 -0.810 4.525", "Pt -1.397 0.803 -4.526", "Pt -1.401 3.998 -2.268", "Pt 2.764 3.210 2.271", "Pt 4.163 0.785 2.270", "Pt -2.765 3.210 2.271", "Pt 4.164 -0.791 -2.268", "Pt -0.001 -1.616 -4.527"]}, "notes_on_the_results": {"doubts": ["The two farthest sites differ by 0.017 eV, or 38% of the largest energy near the fault, so the reference is that uncertain."]}, "run_times": ["r²SCAN relaxation of the perfect crystal, in the DFT code (1 atoms): 16 s on 8 vCPUs (AMD EPYC).", "r²SCAN single points of the perfect crystal, in the DFT code (10 atoms): 279 s on 8 vCPUs (AMD EPYC).", "r²SCAN relaxations and single points along a slip, in the DFT code, 2 runs (10 atoms): 552 to 7,448 s each on 16 vCPUs (Intel Xeon, Intel Xeon 6975P-C).", "a search of a guest's sites and forms on the learned potential PET-MAD (120 atoms): 48 s on 16 vCPUs (AMD EPYC).", "r²SCAN runs of the wide cell without a guest, in the DFT code, 2 runs (120 atoms): 378 to 2,115 s each on 16 vCPUs (Intel Xeon, Intel Xeon 6975P-C).", "r²SCAN relaxation and single point of a guest at one site, in the DFT code, 5 runs (120 atoms): 90 to 93 s each on one H100.", "PBEsol search for the perfect crystal's volume, in the DFT code (1 atoms): 5 s on 8 vCPUs (AMD EPYC).", "PBEsol single points on r²SCAN's structures, in the DFT code, 4 runs (120 atoms): 793 to 1,057 s each on 16 vCPUs (AMD EPYC, Intel Xeon).", "RPBE search for the perfect crystal's volume, in the DFT code (1 atoms): 5 s on 8 vCPUs (AMD EPYC).", "RPBE single points on r²SCAN's structures, in the DFT code, 4 runs (120 atoms): 641 to 2,101 s each on 16 vCPUs (AMD EPYC, AMD EPYC 9755, Intel Xeon)."]}